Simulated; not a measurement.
{"series": "In clusters on Pt(111)", "what_changes": "the number of atoms", "about": "These values are gathered from the members' own records, and the series may have further members that aren't given here. A pair of members is compared in the methods that have both. The methods disagree on it if two put it in opposite orders, each by more than any stated margin, and it's otherwise too close to tell if one is within that margin. Signs are counted likewise. A percentage is null where the mean size is within the margin. Agreement between methods doesn't show that they're right.", "quantities": [{"quantity": "binding of the last atom, against a lone adatom, in eV", "methods_and_checks": ["Slab DFT in our DFT code, on the lowest flat and heaped clusters that a search with learned potentials and DFT found. Each semilocal method relaxed those, and any hybrid's or VASP's values are single points. A positive binding is a gain. One that breaks or much stretches a bond of the slab counts as reacted, and is used only where no other was found, or where most clusters react. A cluster is heaped if an atom sits on top of others, or stands over 1.2 Å above one and clearly further from the slab, so an upright one counts. Any other is called flat, and can be tilted, puckered or even three-dimensional. Either may be a saddle. This method missed our own marks against measurements. In r²SCAN+rVV10, dimers' binding on metals had a median error of 47% (0.09 eV; always guessing the measured median gives 34%), too strong in 6 of 14, with the right sign in 10 of 11 changes over 0.1 eV. Lone atoms' binding, nearly all on metals, had a median error of 26% (0.53 eV; always guessing the measured median gives 15%), too strong in 21 of 26, with the right sign in 48 of 62 changes over 0.1 eV. Whether the flat cluster of six is the lower gave the observed wetting in 50 of 59 pairs, and wrongly said 'wets' in 9 and 'does not wet' in 0, while guessing that metals alone are wetted gets 50. No nitride, silica or passivated face was among these. The search can miss a form's lowest cluster, and the slab, its mesh or a sheet's cell can be too small. A search of twice the effort from another seed, on 25 random pairs whose surface mostly stays intact, ended over 0.1 eV lower for 8 of 129 structures and as much higher for 1 (by at most 1.2 eV, or 11% of that one's binding against free atoms). It found 6 forms that the first hadn't, and missed 3. With a denser mesh (and a metal one layer thicker) or a wider sheet, the binding per atom of 12 clusters of four against free atoms moved by at most 0.09 eV (2%). Heaped less flat moved by at most 0.11 eV (10% of its mean size), but for one case whose new search missed the lowest heap, by 2.0 eV."], "members": [{"member": "2 atoms", "note": "Its own record lists doubts.", "r²SCAN+rVV10": -0.1, "RPBE": -0.13, "PBEsol": -0.1}, {"member": "3 atoms", "note": "Its own record lists doubts.", "r²SCAN+rVV10": -0.12, "RPBE": -0.18, "PBEsol": -0.13}, {"member": "4 atoms", "note": "Its own record lists doubts.", "r²SCAN+rVV10": -0.18, "RPBE": -0.26, "PBEsol": -0.18}, {"member": "5 atoms", "note": "Its own record lists doubts.", "r²SCAN+rVV10": -0.17, "RPBE": -0.27, "PBEsol": -0.18}, {"member": "6 atoms", "note": "Its own record lists doubts.", "r²SCAN+rVV10": -0.2, "RPBE": -0.3, "PBEsol": -0.2}], "agreement": {"margin": 0.05, "all methods": {"on_each_member's_sign": {"agree": 5, "disagree": 0}, "on_each_pair's_order": {"agree": 4, "disagree": 0, "too_close_to_tell": 6}}, "RPBE against r²SCAN+rVV10": {"on_each_member's_sign": {"agree": 5, "disagree": 0}, "on_each_pair's_order": {"agree": 5, "disagree": 0, "too_close_to_tell": 5}, "mean_difference": -0.074, "mean_absolute_difference_as_percent_of_the_mean_size": 48.1, "mean_absolute_difference_in_changes_between_members_as_percent_of_their_mean_size": 69.2}, "PBEsol against r²SCAN+rVV10": {"on_each_member's_sign": {"agree": 5, "disagree": 0}, "on_each_pair's_order": {"agree": 4, "disagree": 0, "too_close_to_tell": 6}, "mean_difference": -0.004, "mean_absolute_difference_as_percent_of_the_mean_size": 2.6, "mean_absolute_difference_in_changes_between_members_as_percent_of_their_mean_size": 11.5}}}, {"quantity": "heaped less flat, for the whole cluster (positive if flat is lower), in eV", "methods_and_checks": ["Slab DFT in our DFT code, on the lowest flat and heaped clusters that a search with learned potentials and DFT found. Each semilocal method relaxed those, and any hybrid's or VASP's values are single points. A positive binding is a gain. One that breaks or much stretches a bond of the slab counts as reacted, and is used only where no other was found, or where most clusters react. A cluster is heaped if an atom sits on top of others, or stands over 1.2 Å above one and clearly further from the slab, so an upright one counts. Any other is called flat, and can be tilted, puckered or even three-dimensional. Either may be a saddle. This method missed our own marks against measurements. In r²SCAN+rVV10, dimers' binding on metals had a median error of 47% (0.09 eV; always guessing the measured median gives 34%), too strong in 6 of 14, with the right sign in 10 of 11 changes over 0.1 eV. Lone atoms' binding, nearly all on metals, had a median error of 26% (0.53 eV; always guessing the measured median gives 15%), too strong in 21 of 26, with the right sign in 48 of 62 changes over 0.1 eV. Whether the flat cluster of six is the lower gave the observed wetting in 50 of 59 pairs, and wrongly said 'wets' in 9 and 'does not wet' in 0, while guessing that metals alone are wetted gets 50. No nitride, silica or passivated face was among these. The search can miss a form's lowest cluster, and the slab, its mesh or a sheet's cell can be too small. A search of twice the effort from another seed, on 25 random pairs whose surface mostly stays intact, ended over 0.1 eV lower for 8 of 129 structures and as much higher for 1 (by at most 1.2 eV, or 11% of that one's binding against free atoms). It found 6 forms that the first hadn't, and missed 3. With a denser mesh (and a metal one layer thicker) or a wider sheet, the binding per atom of 12 clusters of four against free atoms moved by at most 0.09 eV (2%). Heaped less flat moved by at most 0.11 eV (10% of its mean size), but for one case whose new search missed the lowest heap, by 2.0 eV."], "members": [{"member": "3 atoms", "note": "Its own record lists doubts.", "r²SCAN+rVV10": 1.75, "RPBE": 1.29, "PBEsol": 1.59}, {"member": "4 atoms", "note": "Its own record lists doubts.", "r²SCAN+rVV10": 1.44, "RPBE": 1.05, "PBEsol": 1.24}, {"member": "5 atoms", "note": "Its own record lists doubts.", "r²SCAN+rVV10": 1.39, "RPBE": 1.07, "PBEsol": 1.18}, {"member": "6 atoms", "note": "Its own record lists doubts.", "r²SCAN+rVV10": 1.4, "RPBE": 1.08, "PBEsol": 1.2}], "agreement": {"margin": 0.05, "all methods": {"on_each_member's_sign": {"agree": 4, "disagree": 0}, "on_each_pair's_order": {"agree": 3, "disagree": 0, "too_close_to_tell": 3}}, "RPBE against r²SCAN+rVV10": {"on_each_member's_sign": {"agree": 4, "disagree": 0}, "on_each_pair's_order": {"agree": 3, "disagree": 0, "too_close_to_tell": 3}, "mean_difference": -0.372, "mean_absolute_difference_as_percent_of_the_mean_size": 24.9, "mean_absolute_difference_in_changes_between_members_as_percent_of_their_mean_size": 43.8}, "PBEsol against r²SCAN+rVV10": {"on_each_member's_sign": {"agree": 4, "disagree": 0}, "on_each_pair's_order": {"agree": 3, "disagree": 0, "too_close_to_tell": 3}, "mean_difference": -0.192, "mean_absolute_difference_as_percent_of_the_mean_size": 12.9, "mean_absolute_difference_in_changes_between_members_as_percent_of_their_mean_size": 13.4}}}]}